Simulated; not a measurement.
{"series": "Local modes of C_O–Ti_Zr in monoclinic ZrO₂, by charge", "what_changes": "the charge", "about": "These values are gathered from the members' own records, and the series may have further members that aren't given here. A pair of members is compared in the methods that have both. The methods disagree on it if two put it in opposite orders, each by more than any stated margin, and it's otherwise too close to tell if one is within that margin. Signs are counted likewise. A percentage is null where the mean size is within the margin. Agreement between methods doesn't show that they're right.", "quantities": [{"quantity": "the harmonic wavenumber of the highest local vibrational mode of the defect's light atoms and their neighbours, in cm⁻¹", "methods_and_checks": ["Plane-wave PAW DFT in VASP, by finite displacements, in cells of 64 to 224 sites. Each method relaxes the defect itself, on one fixed lattice. A mode counts as local only outside the host's phonon bands, so a defect with none may still vibrate faster than one whose mode lies in a gap between them. Another method's value is for the mode that is highest in r²SCAN, though it may not be that method's own highest. It's r²SCAN's value times their ratio, which may be from a smaller cell or fewer k-points. A small v is a vacancy. For modes of heavier atoms, r²SCAN passed a check against 45 measured lines in semiconductors, with none in an oxide. It found no mode for one. Its harmonic values of the rest were 2.0% off on average and 9% at worst, and its changes between defects in one host were 8% off, with the right sign in 269 of the 270 that were over 3%. HSE06 was about 2% off, and PBEsol and RPBE 3 to 4% too low."], "members": [{"member": "-2", "note": "In r²SCAN it lies 7% above the host's phonon bands. The light atom with the largest share is C (79%), which is nearest to Ti at 1.89 Å and Zr at 2.17 Å. Its form may be metastable in r²SCAN.", "r²SCAN": 865.0, "HSE06": 896.0, "PBEsol": 839.0, "RPBE": 847.0}, {"member": "+2", "note": "In r²SCAN it lies 12% above the host's phonon bands. The light atom with the largest share is C (67%), which is nearest to O at 1.46 Å and O at 1.49 Å.", "r²SCAN": 903.0, "HSE06": 955.0, "PBEsol": 897.0, "RPBE": 889.0}, {"member": "+4", "note": "In r²SCAN it lies 81% above the host's phonon bands. The light atom with the largest share is C (61%), which is nearest to O at 1.26 Å and O at 1.30 Å. Its form may be metastable in r²SCAN.", "r²SCAN": 1455.0, "HSE06": 1518.0, "PBEsol": 1424.0, "RPBE": 1428.0}], "agreement": {"margin": 10.0, "all methods": {"on_each_member's_sign": {"agree": 3, "disagree": 0}, "on_each_pair's_order": {"agree": 3, "disagree": 0}}, "HSE06 against r²SCAN": {"on_each_member's_sign": {"agree": 3, "disagree": 0}, "on_each_pair's_order": {"agree": 3, "disagree": 0}, "mean_difference": 48.7, "mean_absolute_difference_as_percent_of_the_mean_size": 4.5, "mean_absolute_difference_in_changes_between_members_as_percent_of_their_mean_size": 5.4}, "PBEsol against r²SCAN": {"on_each_member's_sign": {"agree": 3, "disagree": 0}, "on_each_pair's_order": {"agree": 3, "disagree": 0}, "mean_difference": -21.0, "mean_absolute_difference_as_percent_of_the_mean_size": 2.0, "mean_absolute_difference_in_changes_between_members_as_percent_of_their_mean_size": 4.2}, "RPBE against r²SCAN": {"on_each_member's_sign": {"agree": 3, "disagree": 0}, "on_each_pair's_order": {"agree": 3, "disagree": 0}, "mean_difference": -19.7, "mean_absolute_difference_as_percent_of_the_mean_size": 1.8, "mean_absolute_difference_in_changes_between_members_as_percent_of_their_mean_size": 2.2}}}]}